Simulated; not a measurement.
{"material": "I-42d ZnGeP₂(101) on Fm-3m Li₂S(110)", "family": "junctions of semiconductors and insulators", "design": {"substrate": "Li2S", "film": "ZnGeP2", "fit": 1}, "method": "One abrupt interface between two stoichiometric slabs in vacuum, at 0 K, with the film strained to the substrate. Indices are on the axes of each space group's standard setting. Each crystal was relaxed beforehand in r²SCAN+rVV10 in VASP. The learned potential PET-MAD ranked its faces and endings, and with D3 chose the arrangement, and but for magnetic metals and some other magnets set the film's thinning and inner displacements and each slab's far face, which DFT holds as they are. r²SCAN+rVV10 in our DFT code (PAW, 480 eV, dipole correction) relaxed up to 6 Å on each side of the interface, and the same atoms of each slab alone, for up to three pairs of endings. The values are those of the pair with the highest work of separation less the cost of its two cuts, which is the potential's less what the bare slabs gain in DFT. Band edges are those of the unstrained bulk crystals in HSE06, plus any spin–orbit shift from r²SCAN in VASP, lined up by the atoms' potentials in each slab's middle, and followed to the interface along any field there.", "check_against_measurements": {"summary": "The valence offsets were compared with published measurements on 103 pairs, whatever face was measured, and the conduction offsets on 40, many of them derived from measured gaps. They were 0.91 and 0.93 eV off (root mean square). Half of the valence offsets were within 0.38 eV, but 19 missed by over 1 eV, and the worst by 3.9 eV. Sorted afterwards, those with a face that is said to be made neutral by a partly filled plane, or with a warning of a field, did no better than predicting no change, and those with a gap of over 6 eV were about 1.2 eV off. The work and the dipole are unchecked. About a fifth of the library was added after this comparison: most of its magnets, ordered alloys and semimetals, every crystal of over 24 atoms, and those with Pr, Nd or a noble gas.", "properties": {"valence offset": {"bar": "missed, with a mean error in a change of 0.92 eV, against a bar of 0.35 and 1.76 for predicting no change", "least_change_taken_as_resolved": "0.95 eV"}, "conduction offset": {"bar": "missed, with a mean error in a change of 0.70 eV, against a bar of 0.35 and 1.42 for predicting no change", "least_change_taken_as_resolved": "0.95 eV"}}}, "known_limit": "Our DFT code often warns that a k-mesh, which is shifted off Γ, lacks the crystal's symmetry. For 107 bulk crystals with that warning, the HSE06 gaps were within 0.1 eV of VASP's. Its effect on the slabs is untested.", "warnings": ["Nothing tests how far the two crystals would react in time, or whether this interface could be grown. Other faces, endings or oxygen contents can give very different values."], "caution": "Some of these results are doubtful; see the notes after them.", "substrate": {"formula": "Li2S", "space_group": "Fm-3m", "lattice_lengths_A": [5.66, 5.66, 5.66], "face": "(110)", "cells_in_the_ending": 1, "outer_planes_before_relaxing": "Li₂S, Li₂S at 2.0 Å", "on_the_relaxed_bare_face": "each element's outermost atom lies at a depth of 0.0 Å for S and 0.1 Å for Li", "hse06_gap_eV": 4.32, "r2scan_rvv10_gap_without_spin_orbit_coupling_eV": 3.8, "spin_orbit_coupling_included": false, "bare_ionisation_energy_eV": 6.12, "bare_electron_affinity_eV": 1.79}, "film": {"formula": "ZnGeP2", "space_group": "I-42d", "lattice_lengths_A": [5.432, 5.432, 10.681], "face": "(101)", "cells_in_the_ending": 2, "outer_planes_before_relaxing": "Zn, P at 0.6 Å, Zn at 1.2 Å, P₂ at 1.8 Å", "on_the_relaxed_bare_face": "each element's outermost atom lies at a depth of 0.0 Å for P, 0.4 Å for Zn and 1.9 Å for Ge", "note": "The lattice lengths are the unstrained crystal's, and the bare levels the strained film's.", "hse06_gap_eV": 1.87, "r2scan_rvv10_gap_without_spin_orbit_coupling_eV": 1.39, "spin_orbit_coupling_included": true, "bare_ionisation_energy_eV": 5.56, "bare_electron_affinity_eV": 3.7}, "fit": "2 cells of ZnGeP₂(101) on 3 of Li₂S(110), with [010] along [001], in 68.0 Å² and 161 atoms; the film is strained by +4.2% and +0.2% in the plane and −1.5% along its normal", "values": {"valence_offset_eV": 1.34, "conduction_offset_eV": -1.12, "work_of_separation_J_per_m2": 0.65, "shortest_distance_across_A": 2.3, "interface_dipole_eV": 0.79, "alignment": "straddling (type I), with the lower conduction edge in ZnGeP₂ and the higher valence edge in ZnGeP₂"}, "standard_errors": {}, "definitions": {"valence_offset_eV": "The film's valence edge less the substrate's.", "conduction_offset_eV": "The film's conduction edge less the substrate's.", "work_of_separation_J_per_m2": "The energy to part the interface into two relaxed slabs, with the film still strained.", "shortest_distance_across_A": "The shortest distance between an atom of the substrate and one of the film.", "interface_dipole_eV": "How far joining raises the film's levels against the substrate's, from where a common vacuum level puts them."}, "search": ["the learned potential PET-MAD, with D3's dispersion, relaxed 32 placings of 2 pairs of endings, and has a work of separation of 0.75 J/m² for this one", "Li₂S ends, before relaxing and in one cell of its face, in Li₂S, Li₂S at 2.0 Å", "ZnGeP₂(101) is made neutral by a partly filled outer plane, and ends, before relaxing and in 2 cells of its face, in Zn, P at 0.6 Å, Zn at 1.2 Å, P₂ at 1.8 Å"], "other_endings": ["in the same DFT with ZnGeP₂ ending in P, Zn₂ at 0.6 Å, P₂ at 1.2 Å, Ge₂ at 1.8 Å, which ranks 0.12 J/m² behind: valence offset +1.89 eV, conduction offset −0.57 eV, dipole +1.11 eV and work of separation 0.72 J/m², with a bare ionisation energy of 5.33 eV for ZnGeP₂ and P–S nearest across (its joined cell's furthest atom, of Zn, moved 0.64 Å)"], "bonding": "shortest distance across 2.30 Å (Zn–S, the film's atom first); contacts within 1.17 times their covalent radii and 0.7 Å of both atoms' shortest: Zn–S 2.9 per nm² at 2.30–2.43 Å, P–Li 2.9 per nm² at 2.44–2.45 Å, Zn–Li 1.5 per nm² at 2.73 Å", "structure": {"cell_A": [[0.0, 5.66, 0.0], [-12.006, 0.0, 0.0], [0.0, 0.0, 56.0]], "symbols": "Li Li S Li Li S Li Li S Li Li S Li Li S Li Li S Li Li S Li Li S Li Li S Li Li S Li Li S Li Li S Li Li S Li Li S Li Li S Li Li S Li Li S Li Li S Li Li S Li Li S Li Li S Li Li S Li Li S Li Li S Li Li S Li Li S Li Li S Zn P Zn P P Ge Ge P P Ge Ge P P Zn Zn P P Zn Zn P P Ge Ge P P Ge Ge P P Zn Zn P P Zn Zn P P Ge Ge P P Ge Ge P P Zn Zn P P Zn Zn P P Ge Ge P P Ge Ge P P Zn Zn P P Zn Zn P P Ge Ge P P Ge Ge P P Zn P Zn", "substrate_atoms": 81, "positions_from_the_learned_potential_A": [[-6.0, 1.26, 7.32], [-6.0, 4.39, 7.31], [-8.0, 0.0, 7.25], [-8.0, 4.26, 9.22], [-8.0, 1.4, 9.22], [-6.0, 2.83, 9.18], [-6.0, 1.41, 11.21], [-6.0, 4.25, 11.21], [-4.0, 0.0, 11.22], [-4.0, 4.24, 13.2], [-8.0, 1.41, 13.2], [-6.0, 2.83, 13.2], [-6.0, 1.41, 15.2], [-6.0, 4.24, 15.2], [-8.0, 0.0, 15.2], [-8.0, 4.24, 17.2], [-4.0, 1.41, 17.2], [-6.0, 2.83, 17.2], [-5.96, 1.41, 19.2], [-5.96, 4.25, 19.2], [-7.99, 0.0, 19.13], [-7.98, 4.18, 21.01], [-7.98, 1.49, 21.03], [-5.97, 2.82, 21.25], [-6.01, 1.31, 23.59], [-5.95, 4.41, 22.99], [-7.99, 0.02, 22.8], [-2.0, 1.26, 7.32], [-2.0, 4.39, 7.31], [-4.0, 0.0, 7.25], [-4.0, 4.26, 9.22], [-4.0, 1.4, 9.22], [-2.0, 2.83, 9.18], [-2.0, 1.41, 11.21], [-2.0, 4.25, 11.21], [-12.0, 0.0, 11.22], [-0.0, 4.24, 13.2], [-4.0, 1.41, 13.2], [-2.0, 2.83, 13.2], [-2.0, 1.41, 15.2], [-2.0, 4.24, 15.2], [-4.0, 0.0, 15.2], [-4.0, 4.24, 17.2], [-0.0, 1.41, 17.2], [-2.0, 2.83, 17.2], [-2.02, 1.42, 19.23], [-2.02, 4.23, 19.22], [-3.99, 0.0, 19.22], [-3.96, 4.25, 21.26], [-4.0, 1.39, 21.33], [-2.0, 2.82, 21.31], [-2.03, 1.43, 23.54], [-2.01, 4.33, 23.27], [-3.98, 5.65, 23.31], [-10.0, 1.26, 7.32], [-10.0, 4.39, 7.31], [-12.0, 0.0, 7.25], [-12.01, 4.26, 9.22], [-12.01, 1.4, 9.22], [-10.0, 2.83, 9.18], [-10.01, 1.41, 11.21], [-10.0, 4.25, 11.21], [-8.0, 0.0, 11.22], [-8.0, 4.24, 13.2], [0.0, 1.41, 13.2], [-10.01, 2.83, 13.2], [-10.01, 1.41, 15.2], [-10.01, 4.24, 15.2], [0.0, 0.0, 15.2], [0.0, 4.24, 17.2], [-8.0, 1.41, 17.2], [-10.01, 2.83, 17.2], [-10.03, 1.39, 19.14], [-10.03, 4.26, 19.14], [-0.03, 5.66, 19.2], [-0.06, 4.22, 21.18], [-0.04, 1.42, 21.21], [-10.03, 2.82, 21.05], [-9.98, 1.48, 23.09], [-9.99, 4.35, 22.81], [-11.98, 0.01, 23.21], [-5.31, 1.89, 48.3], [-3.93, 0.23, 48.75], [-2.35, 1.54, 47.59], [-0.3, 0.42, 47.44], [-6.57, 3.5, 47.4], [-10.73, 1.66, 46.33], [-4.67, 4.8, 46.83], [-2.84, 3.4, 46.23], [-8.76, 0.57, 46.39], [-1.02, 4.74, 45.65], [-7.04, 1.99, 45.63], [-11.19, 3.42, 44.98], [-5.24, 0.55, 45.01], [-9.32, 4.83, 44.48], [-3.41, 1.94, 44.43], [-1.6, 0.48, 43.84], [-7.59, 3.34, 43.81], [-11.82, 1.93, 43.2], [-5.8, 4.78, 43.23], [-9.98, 0.54, 42.62], [-3.98, 3.37, 42.62], [-8.19, 1.95, 42.04], [-2.19, 4.78, 42.04], [-0.37, 3.41, 41.45], [-6.37, 0.58, 41.45], [-10.56, 4.78, 40.85], [-4.56, 1.95, 40.85], [-8.77, 3.37, 40.27], [-2.76, 0.54, 40.27], [-6.94, 4.78, 39.66], [-0.94, 1.95, 39.66], [-11.15, 0.5, 39.06], [-5.14, 3.33, 39.06], [-9.34, 1.95, 38.46], [-3.34, 4.78, 38.46], [-7.52, 0.54, 37.85], [-1.51, 3.37, 37.85], [-5.72, 1.95, 37.27], [-11.72, 4.78, 37.27], [-9.91, 3.41, 36.68], [-3.91, 0.58, 36.68], [-8.1, 4.78, 36.08], [-2.09, 1.95, 36.08], [-6.3, 3.37, 35.5], [-0.3, 0.54, 35.5], [-4.47, 4.78, 34.9], [-10.48, 1.95, 34.9], [-8.68, 0.5, 34.29], [-2.67, 3.33, 34.29], [-6.87, 1.95, 33.7], [-0.87, 4.78, 33.7], [-5.05, 0.54, 33.09], [-11.05, 3.37, 33.09], [-3.25, 1.95, 32.5], [-9.26, 4.78, 32.5], [-7.44, 3.41, 31.91], [-1.44, 0.58, 31.91], [-5.63, 4.78, 31.31], [-11.63, 1.95, 31.31], [-3.83, 3.37, 30.73], [-9.84, 0.54, 30.73], [-2.01, 4.77, 30.13], [-8.0, 1.93, 30.16], [-6.19, 0.52, 29.57], [-0.24, 3.3, 29.49], [-4.47, 2.0, 28.84], [-10.45, 4.76, 28.94], [-2.62, 0.57, 28.29], [-8.58, 3.4, 28.45], [-0.77, 1.91, 27.65], [-6.78, 4.8, 27.8], [-5.1, 3.39, 26.92], [-10.99, 0.52, 27.14], [-3.14, 4.53, 26.83], [-9.15, 1.95, 26.72], [-1.48, 3.29, 25.83], [-7.24, 0.7, 26.16], [-11.56, 4.66, 25.38], [-9.8, 3.11, 24.89], [-8.37, 4.85, 24.93]], "relaxed_positions_A": [[-6.0, 1.26, 7.32], [-6.0, 4.39, 7.31], [-8.0, 0.0, 7.25], [-8.0, 4.26, 9.22], [-8.0, 1.4, 9.22], [-6.0, 2.83, 9.18], [-6.0, 1.41, 11.21], [-6.0, 4.25, 11.21], [-4.0, 0.0, 11.22], [-4.0, 4.24, 13.2], [-8.0, 1.41, 13.2], [-6.0, 2.83, 13.2], [-6.0, 1.41, 15.2], [-6.0, 4.24, 15.2], [-8.0, 0.0, 15.2], [-8.0, 4.24, 17.2], [-4.0, 1.41, 17.2], [-6.0, 2.83, 17.2], [-5.96, 1.41, 19.21], [-5.96, 4.25, 19.2], [-7.99, 0.0, 19.13], [-7.98, 4.18, 21.02], [-7.98, 1.49, 21.04], [-5.97, 2.82, 21.26], [-6.02, 1.33, 23.56], [-5.95, 4.41, 23.0], [-8.0, 0.02, 22.83], [-2.0, 1.26, 7.32], [-2.0, 4.39, 7.31], [-4.0, 0.0, 7.25], [-4.0, 4.26, 9.22], [-4.0, 1.4, 9.22], [-2.0, 2.83, 9.18], [-2.0, 1.41, 11.21], [-2.0, 4.25, 11.21], [-12.0, 0.0, 11.22], [0.0, 4.24, 13.2], [-4.0, 1.41, 13.2], [-2.0, 2.83, 13.2], [-2.0, 1.41, 15.2], [-2.0, 4.24, 15.2], [-4.0, 0.0, 15.2], [-4.0, 4.24, 17.2], [0.0, 1.41, 17.2], [-2.0, 2.83, 17.2], [-2.02, 1.42, 19.24], [-2.02, 4.23, 19.22], [-3.99, -0.0, 19.23], [-3.95, 4.26, 21.26], [-3.99, 1.39, 21.34], [-2.0, 2.82, 21.33], [-2.01, 1.42, 23.53], [-2.01, 4.33, 23.27], [-3.99, 5.66, 23.33], [-10.0, 1.26, 7.32], [-10.0, 4.39, 7.31], [-12.0, 0.0, 7.25], [-12.01, 4.26, 9.22], [-12.01, 1.4, 9.22], [-10.0, 2.83, 9.18], [-10.01, 1.41, 11.21], [-10.0, 4.25, 11.21], [-8.0, 0.0, 11.22], [-8.0, 4.24, 13.2], [0.0, 1.41, 13.2], [-10.01, 2.83, 13.2], [-10.01, 1.41, 15.2], [-10.01, 4.24, 15.2], [0.0, 0.0, 15.2], [0.0, 4.24, 17.2], [-8.0, 1.41, 17.2], [-10.01, 2.83, 17.2], [-10.03, 1.39, 19.15], [-10.03, 4.26, 19.15], [-0.03, 5.66, 19.21], [-0.06, 4.22, 21.19], [-0.03, 1.41, 21.22], [-10.03, 2.81, 21.06], [-9.98, 1.48, 23.11], [-10.0, 4.35, 22.82], [-11.98, -0.0, 23.23], [-5.32, 1.89, 48.34], [-3.94, 0.23, 48.79], [-2.36, 1.55, 47.63], [-0.31, 0.43, 47.48], [-6.58, 3.5, 47.44], [-10.74, 1.66, 46.37], [-4.68, 4.81, 46.87], [-2.85, 3.41, 46.26], [-8.77, 0.58, 46.43], [-1.03, 4.74, 45.69], [-7.05, 1.99, 45.66], [-11.2, 3.43, 45.02], [-5.25, 0.55, 45.05], [-9.33, 4.83, 44.52], [-3.42, 1.94, 44.47], [-1.61, 0.48, 43.88], [-7.6, 3.35, 43.85], [-11.83, 1.93, 43.24], [-5.81, 4.79, 43.27], [-9.99, 0.55, 42.66], [-3.99, 3.38, 42.66], [-8.2, 1.95, 42.08], [-2.2, 4.78, 42.08], [-0.38, 3.42, 41.49], [-6.38, 0.59, 41.49], [-10.58, 4.78, 40.89], [-4.57, 1.95, 40.89], [-8.78, 3.38, 40.31], [-2.78, 0.55, 40.31], [-6.95, 4.78, 39.7], [-0.95, 1.95, 39.7], [-11.16, 0.51, 39.1], [-5.15, 3.34, 39.1], [-9.35, 1.95, 38.5], [-3.35, 4.78, 38.5], [-7.53, 0.55, 37.89], [-1.52, 3.38, 37.89], [-5.73, 1.95, 37.31], [-11.74, 4.78, 37.31], [-9.92, 3.42, 36.72], [-3.92, 0.59, 36.72], [-8.11, 4.78, 36.12], [-2.1, 1.95, 36.12], [-6.31, 3.38, 35.54], [-0.31, 0.55, 35.54], [-4.49, 4.78, 34.93], [-10.49, 1.95, 34.93], [-8.69, 0.51, 34.33], [-2.69, 3.34, 34.33], [-6.88, 1.95, 33.73], [-0.88, 4.78, 33.73], [-5.06, 0.55, 33.12], [-11.06, 3.38, 33.12], [-3.26, 1.95, 32.54], [-9.27, 4.78, 32.54], [-7.45, 3.42, 31.95], [-1.45, 0.59, 31.95], [-5.64, 4.78, 31.35], [-11.64, 1.95, 31.35], [-3.84, 3.38, 30.77], [-9.85, 0.55, 30.77], [-2.02, 4.78, 30.16], [-8.01, 1.93, 30.2], [-6.2, 0.52, 29.6], [-0.25, 3.31, 29.53], [-4.46, 2.0, 28.89], [-10.46, 4.78, 28.98], [-2.62, 0.59, 28.31], [-8.6, 3.41, 28.48], [-0.77, 1.92, 27.69], [-6.79, 4.79, 27.84], [-5.09, 3.39, 26.98], [-10.99, 0.53, 27.16], [-3.14, 4.51, 26.91], [-9.15, 1.95, 26.75], [-1.48, 3.29, 25.87], [-7.23, 0.7, 26.2], [-11.56, 4.66, 25.41], [-9.8, 3.11, 24.92], [-8.37, 4.85, 24.94]], "largest_force_eV_per_A": 0.04}, "notes_on_the_results": {"warnings": ["ZnGeP₂'s bare levels, and so the dipole, are those of its partly filled plane, and may be far from a real surface's. So may the line-up, where the crystals hardly bond."]}, "run_times": ["structure search with the learned potential PET-MAD and D3 (161 atoms): 485 s on 16 vCPUs (AMD EPYC).", "r²SCAN+rVV10 potentials and edges of a bulk crystal in our DFT code, 2 runs (3 to 8 atoms): 5 to 6 s each on 16 vCPUs (AMD EPYC).", "HSE06 band edges of a bulk crystal in our DFT code, 2 runs (3 to 8 atoms): 5 to 21 s each on 16 vCPUs (AMD EPYC).", "r²SCAN+rVV10 relaxation of a slab in our DFT code, 5 runs (80 to 161 atoms): 31 to 411 s each on 16 vCPUs (Intel Xeon).", "r²SCAN+rVV10 single point of a slab in our DFT code, 5 runs (80 to 161 atoms): 31 to 97 s each on 16 vCPUs (AMD EPYC, Intel Xeon)."]}